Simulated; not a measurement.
{"title": "Ordered monolayers of R–NH₂ (R = phenyl) on bare GaN(10-10)", "method": "Plane-wave PAW DFT in VASP 6.6.1, at 0 K with no vibrations. rev-vdW-DF2 relaxed the structures, and r²SCAN+rVV10, optB88-vdW and BEEF-vdW are single points on those. The three vdW-DFs use VASP's recommended PAW datasets at 500 eV, and r²SCAN+rVV10 harder ones at 600 eV. The single points have real-space projectors, a dipole correction and on a metal a finer mesh of k-points than the relaxations. Smearing is Gaussian, of 0.15 eV on a metal and otherwise 0.03, and energies are extrapolated to none. At each density, rigid molecules with extended chains were packed from random starts, the learned potential PET-MAD-S with D3 relaxed and varied the best of those, and DFT relaxed the lowest few. The free molecule is the lowest of up to four conformers, with its chain extended. A second search on the potential began from the lowest arrangements of the heads and their protons that it had found with ethyl tails. Where a layer seemed to lie too high it had a further start, which was built from a like layer with another tail or on a like face, or came from a longer search on the potential.", "known_errors": "This kind of calculation missed our marks against measured monolayers, each of which was compared at its measured density, or else at the one with the lowest energy per molecule. For 33 layers the change of work function was off by 0.5 to 0.6 eV (69 to 87%, by the functional), mostly too negative, which is about as poor as guessing one value. Only 8 of those were measured from a clean face, and there rev-vdW-DF2 was off by 0.4 eV (56%). The tilts of 22 were off by 23° (109%), mostly too large. The thicknesses of 13 were off by 18%, and the densities of 18 by 19%, both mostly too small. The energies are unchecked. A second, harder search of 55 random layers found a packing over 0.1 eV lower for 3 of them, by up to 0.3 eV (16%). It moved their changes of work function, which depend strongly on the packing, by about 0.14 eV (12%) on average, and by up to 1.6 eV. Finer k-points moved 16 layers' energies by at most 0.02 eV (0.3% on average). The layer is a perfect crystal with at most three molecules in its cell, on a flat face. So small a cell can space the heads unevenly, which overstates a layer's crowding. A real layer has disordered chains, domains and pinholes, and may rebuild the face, as thiolates do on Cu, Ag and Au by binding adatoms. The search started from the stated form of the head, with acidic protons free to move, so another form may be lower. No barrier to forming the layer, or to its falling apart, was calculated. The energies leave out the entropy that a gas loses on binding, and any solvent, so they don't by themselves say which density forms. ", "face": {"name": "bare GaN(10-10)", "made": "The slab was cut from the bulk crystal, with 4 bilayers and a bare, relaxed back. The lowest 2 are held. It keeps the lattice constants of r²SCAN+rVV10, and was relaxed again in each layer's own cell."}, "molecule": {"formula": "C₆H₇N", "smiles": "Nc1ccccc1", "R": "phenyl"}, "equation": "R–NH₂ → RNH₂*", "notation": "* marks what is on the face, and a negative energy is downhill from the clean face and the gas. A tilt is from the face's normal, and the thickness runs from the clean face's highest atom to each molecule's highest, both other than H, and is averaged over the cell's molecules. The change of work function is that of the vacuum level over the face, against that under the slab. It leaves out band bending.", "layers": [{"molecules_per_nm²": 4.06, "area_per_molecule_Å²": 24.7, "molecules_in_the_cell": 2, "k_points": "2×3", "energy_of_the_equation_per_molecule_eV": {"rev-vdW-DF2": -2.41, "r²SCAN+rVV10": -2.69, "optB88-vdW": -2.61, "BEEF-vdW": -1.96}, "energy_per_area_in_rev-vdW-DF2_eV_per_nm²": -9.8, "change_of_work_function_eV": {"rev-vdW-DF2": -0.77, "r²SCAN+rVV10": -0.72, "optB88-vdW": -0.76, "BEEF-vdW": -0.62}, "tilt_of_each_tail_degrees": [28, 65], "thickness_Å": 4.8, "each_molecule's_bonds_to_the_face_Å": ["N–Ga 1.94", "N–Ga 1.94, C–Ga 2.25"], "packings_relaxed_with_the_potential": 240, "DFT's_other_packings_above_it_eV_per_molecule": [0.06, 0.08], "doubts": ["Some of these results are doubtful; see the notes after them."], "notes_on_the_results": {"doubts": ["Protons moved as it relaxed. In each cell the molecules have given 2 to the face, where by the equation they give none. The values are of the relaxed structure."]}}, {"molecules_per_nm²": 3.04, "area_per_molecule_Å²": 32.9, "molecules_in_the_cell": 1, "k_points": "3×3", "energy_of_the_equation_per_molecule_eV": {"rev-vdW-DF2": -2.63, "r²SCAN+rVV10": -2.92, "optB88-vdW": -2.82, "BEEF-vdW": -2.22}, "energy_per_area_in_rev-vdW-DF2_eV_per_nm²": -8.0, "change_of_work_function_eV": {"rev-vdW-DF2": -1.1, "r²SCAN+rVV10": -1.07, "optB88-vdW": -1.1, "BEEF-vdW": -0.99}, "tilt_of_each_tail_degrees": [61], "thickness_Å": 4.2, "each_molecule's_bonds_to_the_face_Å": ["N–Ga 1.94"], "packings_relaxed_with_the_potential": 231, "DFT's_other_packings_above_it_eV_per_molecule": [0.13, 0.22], "doubts": ["Some of these results are doubtful; see the notes after them."], "notes_on_the_results": {"doubts": ["Protons moved as it relaxed. In each cell the molecules have given 1 to the face, where by the equation they give none. The values are of the relaxed structure."]}}, {"molecules_per_nm²": 2.43, "area_per_molecule_Å²": 41.1, "molecules_in_the_cell": 2, "k_points": "2×2", "energy_of_the_equation_per_molecule_eV": {"rev-vdW-DF2": -2.53, "r²SCAN+rVV10": -2.81, "optB88-vdW": -2.71, "BEEF-vdW": -2.14}, "energy_per_area_in_rev-vdW-DF2_eV_per_nm²": -6.2, "change_of_work_function_eV": {"rev-vdW-DF2": -1.11, "r²SCAN+rVV10": -1.08, "optB88-vdW": -1.1, "BEEF-vdW": -1.01}, "tilt_of_each_tail_degrees": [65, 59], "thickness_Å": 4.1, "each_molecule's_bonds_to_the_face_Å": ["N–Ga 1.92", "N–Ga 1.99, C–Ga 2.17"], "packings_relaxed_with_the_potential": 236, "DFT's_other_packings_above_it_eV_per_molecule": [0.04, 0.06, 0.09, 0.11], "doubts": ["Some of these results are doubtful; see the notes after them."], "notes_on_the_results": {"doubts": ["Protons moved as it relaxed. In each cell the molecules have given 2 to the face, where by the equation they give none. The values are of the relaxed structure."]}}], "between_the_densities": {"molecules_per_nm²_with_the_lowest_energy_per_molecule": {"rev-vdW-DF2": 3.04, "r²SCAN+rVV10": 3.04, "optB88-vdW": 3.04, "BEEF-vdW": 3.04}, "one_density_is_within_0.05_eV_of_the_lowest_in_every_method": true, "energy_of_each_added_molecule_eV": {"from 2.43 to 3.04 per nm²": {"rev-vdW-DF2": -3.0, "r²SCAN+rVV10": -3.4, "optB88-vdW": -3.3, "BEEF-vdW": -2.5}, "from 3.04 to 4.06 per nm²": {"rev-vdW-DF2": -1.8, "r²SCAN+rVV10": -2.0, "optB88-vdW": -2.0, "BEEF-vdW": -1.2}}, "note": "An added molecule's energy is a small difference between two layers, which magnifies their errors several times."}, "structure_of_one_layer": {"molecules_per_nm²": 4.06, "cell_Å": [[-8.053, 1.516, 0.0], [-0.323, -6.063, 0.0], [0.0, 0.0, 36.0]], "atoms_Å": ["Ga -1.47 -0.62 1.25 held", "N -2.65 -5.10 1.00 held", "Ga -1.55 -3.80 1.80 held", "N -2.48 -2.09 1.88 held", "Ga -0.33 -6.04 3.78 held", "N -1.26 -4.34 3.73 held", "Ga -8.21 -1.52 4.62 held", "N -1.09 -1.32 4.65 held", "Ga -6.98 -3.78 6.51", "N -7.92 -2.07 6.49", "Ga -1.57 -3.78 7.43", "N -2.49 -2.05 7.44", "Ga -8.08 1.52 9.25", "N -1.27 -4.37 9.27", "Ga -0.12 -3.10 10.15", "N -3.90 -2.82 10.21", "Ga -7.06 -3.65 1.25 held", "N -7.91 -2.07 1.00 held", "Ga -6.81 -0.77 1.80 held", "N -7.74 0.94 1.88 held", "Ga -5.59 -3.01 3.78 held", "N -6.52 -1.31 3.73 held", "Ga -5.42 -0.00 4.62 held", "N -6.68 -4.35 4.65 held", "Ga -4.19 -2.27 6.52", "N -5.11 -0.55 6.50", "Ga -6.82 -0.76 7.39", "N -7.75 0.96 7.43", "Ga -5.52 -3.01 9.29", "N -6.50 -1.31 9.24", "Ga -5.46 0.01 10.17", "N -1.07 -1.38 10.14", "Ga -4.27 -2.13 1.25 held", "N -5.12 -0.56 1.00 held", "Ga -4.02 0.75 1.80 held", "N -5.27 -3.61 1.88 held", "Ga -2.80 -1.50 3.78 held", "N -3.73 0.21 3.73 held", "Ga -2.95 -4.55 4.62 held", "N -3.88 -2.83 4.65 held", "Ga -1.41 -0.75 6.51", "N -2.66 -5.09 6.50", "Ga -4.34 -5.30 7.46", "N -5.29 -3.60 7.42", "Ga -2.85 -1.54 9.32", "N -3.72 0.22 9.37", "Ga -2.97 -4.45 10.29", "N -6.69 -4.35 10.16", "N -2.35 -4.87 12.08", "C -2.54 -4.22 13.30", "C -2.24 -4.87 14.52", "C -2.42 -4.23 15.74", "C -2.92 -2.93 15.80", "C -3.22 -2.27 14.60", "C -3.02 -2.89 13.37", "H -1.52 -7.20 11.13", "H -1.89 -5.77 12.24", "H -1.90 -5.91 14.49", "H -2.19 -4.77 16.67", "H -3.08 -2.43 16.76", "H -3.63 -1.26 14.63", "H -3.27 -2.39 12.43", "N -7.73 -2.01 11.99", "C -7.02 -1.01 12.61", "C -7.59 -0.18 13.60", "C -6.86 0.86 14.17", "C -5.52 1.09 13.83", "C -4.91 0.22 12.93", "C -5.64 -0.79 12.26", "H -6.85 -3.98 11.11", "H -8.62 -2.19 12.47", "H -8.63 -0.36 13.90", "H -7.34 1.51 14.91", "H -4.95 1.89 14.30", "H -3.86 0.33 12.69", "H -5.09 -1.64 11.83"]}, "run_times": ["rev-vdW-DF2 relaxation of a molecule in VASP, with the learned potential PET-MAD-S choosing the steps (14 atoms): 173 s on 32 vCPUs (AMD EPYC).", "single points of a molecule in VASP, in rev-vdW-DF2, optB88-vdW, BEEF-vdW (14 atoms): 214 s on 32 vCPUs (AMD EPYC).", "single points of a molecule in VASP, in r²SCAN+rVV10 (14 atoms): 139 s on 32 vCPUs (AMD EPYC).", "search over packings with the learned potential PET-MAD-S and D3, 12 runs (68 to 108 atoms): 268 to 1,166 s each on 32 vCPUs (AMD EPYC, Intel Xeon).", "rev-vdW-DF2 relaxation in VASP, with the learned potential PET-MAD-S choosing the steps, 10 runs (76 to 108 atoms): 459 to 1,818 s each on 32 vCPUs (AMD EPYC, Intel Xeon).", "rev-vdW-DF2 relaxation in VASP, with the learned potential PET-MAD-S choosing the steps, 8 runs (32 to 48 atoms): 377 to 631 s each on 16 vCPUs (AMD EPYC, Intel Xeon).", "single points in VASP, in rev-vdW-DF2, optB88-vdW, BEEF-vdW, 3 runs (76 to 108 atoms): 645 to 1,965 s each on 32 vCPUs (AMD EPYC, Intel Xeon).", "single points in VASP, in r²SCAN+rVV10, 6 runs (32 to 108 atoms): 764 to 5,697 s each on 32 vCPUs (AMD EPYC, Intel Xeon).", "single points in VASP, in rev-vdW-DF2, with spin, 2 runs (76 to 108 atoms): 499 to 825 s each on 32 vCPUs (Intel Xeon).", "single points in VASP, in rev-vdW-DF2, optB88-vdW, BEEF-vdW, 3 runs (32 to 48 atoms): 716 to 1,157 s each on 16 vCPUs (AMD EPYC).", "search over packings with the learned potential PET-MAD-S and D3, 6 runs (42 to 46 atoms): 171 to 250 s each on 16 vCPUs (AMD EPYC, Intel Xeon).", "single points in VASP, in rev-vdW-DF2, with spin (46 atoms): 446 s on 16 vCPUs (Intel Xeon)."]}